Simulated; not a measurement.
{"material": "Fm-3m Rh(111) on Fm-3m K₂O(111)", "family": "metals on semiconductors and insulators", "design": {"substrate": "K2O", "film": "Rh", "fit": 1}, "method": "One abrupt interface between two stoichiometric slabs in vacuum, at 0 K, with the film strained to the substrate. Indices are on the axes of each space group's standard setting. Each crystal was relaxed beforehand in r²SCAN+rVV10 in VASP. The learned potential PET-MAD ranked its faces and endings, and with D3 chose the arrangement, and but for magnetic metals and some other magnets set the film's thinning and inner displacements and each slab's far face, which DFT holds as they are. r²SCAN+rVV10 in our DFT code (PAW, 480 eV, dipole correction) relaxed up to 6 Å on each side of the interface, and the same atoms of each slab alone, for up to three pairs of endings. The values are those of the pair with the highest work of separation less the cost of its two cuts, which is the potential's less what the bare slabs gain in DFT. Band edges are those of the unstrained bulk crystals in HSE06, plus any spin–orbit shift from r²SCAN in VASP, lined up by the atoms' potentials in each slab's middle, and followed to the interface along any field there.", "check_against_measurements": {"summary": "The barriers were compared with published measurements on 249 pairs, whatever face was measured and with a pair's two barriers related by its measured gap, and were 0.45 eV off for electrons and 0.53 for holes (root mean square), with the largest misses on wide gaps. Their differences between two substrates under one metal beat predicting none, though for electrons only narrowly without the gaps of over 5 eV, but those between two metals on one substrate didn't: they were 0.44 eV off against 0.38, though 70% of those measured at 0.2 eV or more had the right sign. The works were compared with those of 62 pairs, mostly from liquid drops on ceramics or glass and then raised by 28% (the median by which the solid metals' calculated surface energies exceed their liquids' measured surface tensions), and were 0.76 J/m² too high on average, most of all on nitrides, SiC and diamond, and their differences were worse than predicting none (1.04 against 0.54 J/m²). The dipole is unchecked. Where two metals' barriers were calculated to differ by 0.65 eV or more, the measured difference was typically a third of that, so a ranking of metals is the calculation's, and may not hold in real contacts. The 25 electron barriers that were calculated at 0.6 eV or less, with 1.5 eV or more for holes, were 0.5 eV too low on average. About a fifth of the library was added after this comparison: most of its magnets, ordered alloys and semimetals, every crystal of over 24 atoms, and those with Pr, Nd or a noble gas. Eleven electron barriers with those metals, seven of them Cr's, were then 0.77 eV off, or 0.43 without Cr on BN, which was 2.2 eV too low. Three more were stopped unfinished.", "properties": {"electron barrier": {"bar": "missed, with an error in a change of substrate of 0.63 eV, against a bar of 0.40 and 1.31 for predicting no change", "least_change_taken_as_resolved": "0.65 eV"}, "hole barrier": {"bar": "missed, with an error in a change of substrate of 0.80 eV, against a bar of 0.40 and 1.71 for predicting no change", "least_change_taken_as_resolved": "0.8 eV"}}, "failed": {"a barrier's change between two metals on one substrate": "an error of 0.44 eV, against a bar of 0.40 and 0.38 for predicting no change", "work of separation": "an error in a change of 1.04 J/m², against a bar of 0.45 and 0.54 for predicting no change"}}, "known_limit": "Against measurements of liquid metals on crystals with a gap, this method's works of separation did worse than predicting no change. They are those of ideal, clean faces, and can be many times the measured ones, above all on diamond, SiC and nitrides. Our DFT code often warns that a k-mesh, which is shifted off Γ, lacks the crystal's symmetry. For 107 bulk crystals with that warning, the HSE06 gaps were within 0.1 eV of VASP's. Its effect on the slabs is untested.", "warnings": ["Nothing tests how far the two crystals would react in time, or whether this interface could be grown. Other faces, endings or oxygen contents can give very different values."], "caution": "Some of these results are doubtful; see the notes after them.", "substrate": {"formula": "K2O", "space_group": "Fm-3m", "lattice_lengths_A": [6.331, 6.331, 6.331], "face": "(111)", "cells_in_the_ending": 1, "outer_planes_before_relaxing": "K, O at 0.9 Å, K at 1.8 Å", "on_the_relaxed_bare_face": "each element's outermost atom lies at a depth of 0.0 Å for K and 1.0 Å for O", "hse06_gap_eV": 3.22, "r2scan_rvv10_gap_without_spin_orbit_coupling_eV": 2.21, "spin_orbit_coupling_included": false, "bare_ionisation_energy_eV": 2.76, "bare_electron_affinity_eV": -0.46}, "film": {"formula": "Rh", "space_group": "Fm-3m", "lattice_lengths_A": [3.795, 3.795, 3.795], "face": "(111)", "cells_in_the_ending": 1, "outer_planes_before_relaxing": "Rh, Rh at 2.2 Å", "note": "The lattice lengths are the unstrained crystal's, and the bare levels the strained film's.", "bare_work_function_eV": 5.31}, "fit": "3 cells of Rh(111) on 1 of K₂O(111), with [11-2] along [10-1], in 17.4 Å² and 33 atoms; the film is strained by −3.7% and −3.7% in the plane and +2.2% along its normal", "values": {"electron_barrier_eV": 2.58, "hole_barrier_eV": 0.63, "work_of_separation_J_per_m2": 0.7, "shortest_distance_across_A": 3.12, "interface_dipole_eV": 3.19}, "standard_errors": {}, "definitions": {"electron_barrier_eV": "The substrate's conduction edge less the Fermi level.", "hole_barrier_eV": "The Fermi level less the substrate's valence edge.", "work_of_separation_J_per_m2": "The energy to part the interface into two relaxed slabs, with the film still strained.", "shortest_distance_across_A": "The shortest distance between an atom of the substrate and one of the film.", "interface_dipole_eV": "How far joining raises the film's levels against the substrate's, from where a common vacuum level puts them."}, "search": ["the learned potential PET-MAD, with D3's dispersion, relaxed 32 placings, and has a work of separation of 0.78 J/m² for this one", "K₂O ends, before relaxing and in one cell of its face, in K, O at 0.9 Å, K at 1.8 Å"], "other_endings": [], "bonding": "shortest distance across 3.12 Å (Rh–K, the film's atom first); contacts within 1.17 times their covalent radii and 0.7 Å of both atoms' shortest: Rh–K 5.8 per nm² at 3.12 Å", "structure": {"cell_A": [[4.477, 0.0, 0.0], [-2.239, 3.877, 0.0], [0.0, 0.0, 44.8]], "symbols": "K O K K O K K O K K O K K O K Rh Rh Rh Rh Rh Rh Rh Rh Rh Rh Rh Rh Rh Rh Rh Rh Rh Rh", "substrate_atoms": 15, "positions_from_the_learned_potential_A": [[2.24, 1.28, 7.07], [0.0, 2.58, 8.11], [-2.24, 3.87, 9.02], [-0.0, 2.58, 10.84], [-2.24, 3.87, 11.76], [2.24, 1.29, 12.66], [-0.0, 0.0, 14.48], [2.24, 1.29, 15.4], [0.0, 2.58, 16.31], [2.24, 1.29, 18.14], [-0.0, 2.59, 18.98], [4.47, 0.0, 19.96], [0.0, 2.59, 21.87], [0.0, 0.01, 22.57], [2.25, 1.3, 23.68], [0.76, 1.31, 37.73], [1.5, 0.01, 35.53], [2.25, 1.31, 33.32], [0.76, 1.31, 31.09], [1.5, 0.01, 28.87], [2.25, 1.32, 26.74], [-1.48, 2.6, 37.73], [-0.74, 1.31, 35.53], [0.01, 2.61, 33.32], [-1.48, 2.61, 31.08], [-0.73, 1.31, 28.87], [0.01, 2.61, 26.64], [2.99, 0.02, 37.73], [1.5, 2.6, 35.53], [0.01, 0.02, 33.32], [3.0, 0.02, 31.09], [1.5, 2.61, 28.87], [0.01, 0.02, 26.64]], "relaxed_positions_A": [[2.24, 1.28, 7.07], [0.0, 2.58, 8.11], [-2.24, 3.87, 9.02], [-0.0, 2.58, 10.84], [-2.24, 3.87, 11.76], [2.24, 1.29, 12.66], [0.0, 0.0, 14.48], [2.24, 1.29, 15.4], [0.0, 2.58, 16.31], [2.24, 1.29, 18.14], [-0.0, 2.58, 18.98], [4.48, 0.0, 19.9], [0.0, 2.58, 21.78], [0.0, -0.0, 22.48], [2.24, 1.29, 23.69], [0.75, 1.29, 37.86], [1.49, -0.0, 35.65], [2.24, 1.3, 33.45], [0.76, 1.31, 31.2], [1.5, 0.02, 28.98], [2.26, 1.32, 26.81], [-1.49, 2.59, 37.86], [-0.75, 1.29, 35.65], [0.0, 2.59, 33.45], [-1.48, 2.6, 31.2], [-0.73, 1.31, 28.98], [0.02, 2.62, 26.76], [2.99, 0.0, 37.86], [1.49, 2.58, 35.65], [0.0, 0.01, 33.45], [2.99, 0.02, 31.2], [1.5, 2.61, 28.98], [0.02, 0.03, 26.75]], "largest_force_eV_per_A": 0.036}, "notes_on_the_results": {"warnings": ["The slab of K₂O carries a field, by which its levels are put 0.13 eV higher at the interface than in its middle. The values are less sure for that.", "Alone, the slab of K₂O has states deep in its gap, as a face that isn't fully reconstructed does. Its bare levels, the dipole and the work may therefore be far from a real surface's, and so may the line-up where the crystals hardly bond."]}, "run_times": ["structure search with the learned potential PET-MAD and D3 (33 atoms): 88 s on 16 vCPUs (AMD EPYC).", "r²SCAN+rVV10 potentials and edges of a bulk crystal in our DFT code (3 atoms): 8 s on 16 vCPUs (AMD EPYC).", "HSE06 band edges of a bulk crystal in our DFT code (3 atoms): 5 s on 16 vCPUs (AMD EPYC).", "r²SCAN+rVV10 relaxation of a slab in our DFT code, 3 runs (15 to 33 atoms): 17 to 303 s each on 16 vCPUs (AMD EPYC, Intel Xeon).", "r²SCAN+rVV10 single point of a slab in our DFT code, 3 runs (15 to 33 atoms): 15 to 188 s each on 16 vCPUs (Intel Xeon)."]}